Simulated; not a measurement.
{"title": "Ordered monolayers of R–COOH (R = 1H,1H,2H,2H-perfluorodecyl) on bare β-Ga₂O₃(010), rebuilt into ridges", "method": "Plane-wave PAW DFT in VASP 6.6.1, at 0 K with no vibrations. rev-vdW-DF2 relaxed the structures, and r²SCAN+rVV10, optB88-vdW and BEEF-vdW are single points on those. The three vdW-DFs use VASP's recommended PAW datasets at 500 eV, and r²SCAN+rVV10 harder ones at 600 eV. The single points have real-space projectors, a dipole correction and on a metal a finer mesh of k-points than the relaxations. Smearing is Gaussian, of 0.15 eV on a metal and otherwise 0.03, and energies are extrapolated to none. At each density, rigid molecules with extended chains were packed from random starts, the learned potential PET-MAD-S with D3 relaxed and varied the best of those, and DFT relaxed the lowest few. The free molecule is the lowest of up to four conformers, with its chain extended. A second search on the potential began from the lowest arrangements of the heads and their protons that it had found with ethyl tails.", "known_errors": "This kind of calculation missed our marks against measured monolayers, each of which was compared at its measured density, or else at the one with the lowest energy per molecule. For 33 layers the change of work function was off by 0.5 to 0.6 eV (69 to 87%, by the functional), mostly too negative, which is about as poor as guessing one value. Only 8 of those were measured from a clean face, and there rev-vdW-DF2 was off by 0.4 eV (56%). The tilts of 22 were off by 23° (109%), mostly too large. The thicknesses of 13 were off by 18%, and the densities of 18 by 19%, both mostly too small. The energies are unchecked. A second, harder search of 55 random layers found a packing over 0.1 eV lower for 3 of them, by up to 0.3 eV (16%). It moved their changes of work function, which depend strongly on the packing, by about 0.14 eV (12%) on average, and by up to 1.6 eV. Finer k-points moved 16 layers' energies by at most 0.02 eV (0.3% on average). The layer is a perfect crystal with at most three molecules in its cell, on a perfect face. So small a cell can space the heads unevenly, which overstates a layer's crowding. A real layer has disordered chains, domains and pinholes, and may rebuild the face, as thiolates do on Cu, Ag and Au by binding adatoms. The search started from the stated form of the head, with acidic protons free to move, so another form may be lower. No barrier to forming the layer, or to its falling apart, was calculated. The energies leave out the entropy that a gas loses on binding, and any solvent, so they don't by themselves say which density forms. ", "face": {"name": "bare β-Ga₂O₃(010), rebuilt into ridges", "made": "The slab was cut from the bulk crystal, with 6 planes, of which the lowest 2 are held. Its back is bare and relaxed. A wide search with a learned potential then found this form, in which a quarter of the top plane's Ga, each with two O, have moved on top of the rest, in rows, so that no Ga on that side has only three O. In rev-vdW-DF2, in our DFT code and a larger cell, it's 0.9 eV per nm² lower than the relaxed cut. It keeps the lattice constants of r²SCAN+rVV10, and was relaxed again in each layer's own cell.", "caveat": "A layer may bind the face as it was cut so much more strongly as to undo this form, which the search didn't try."}, "molecule": {"formula": "C₁₁H₅F₁₇O₂", "smiles": "OC(=O)CCC(F)(F)C(F)(F)C(F)(F)C(F)(F)C(F)(F)C(F)(F)C(F)(F)C(F)(F)F", "R": "1H,1H,2H,2H-perfluorodecyl"}, "equation": "R–COOH → RCOO* + H*", "notation": "* marks what is on the face, and a negative energy is downhill from the clean face and the gas. The H* is on one of the face's anions. A tilt is from the face's normal, and the thickness runs from the clean face's highest atom to each molecule's highest, both other than H, and is averaged over the cell's molecules. The change of work function is that of the vacuum level over the face, against that under the slab. It leaves out band bending.", "layers": [{"molecules_per_nm²": 2.91, "area_per_molecule_Å²": 34.4, "molecules_in_the_cell": 2, "k_points": "2×3", "energy_of_the_equation_per_molecule_eV": {"rev-vdW-DF2": -2.76, "r²SCAN+rVV10": -3.3, "optB88-vdW": -3.36, "BEEF-vdW": -2.57}, "energy_per_area_in_rev-vdW-DF2_eV_per_nm²": -8.0, "change_of_work_function_eV": {"rev-vdW-DF2": -1.68, "r²SCAN+rVV10": -1.74, "optB88-vdW": -1.68, "BEEF-vdW": -1.65}, "tilt_of_each_tail_degrees": [45, 42], "thickness_Å": 11.1, "gauche_bonds_within_the_cell's_tails": 0, "each_molecule's_bonds_to_the_face_Å": ["O–Ga 1.97, O–Ga 2.11", "O–Ga 2.00, O–Ga 2.06"], "packings_relaxed_with_the_potential": 480, "DFT's_other_packings_above_it_eV_per_molecule": [0.03, 0.03, 0.11]}, {"molecules_per_nm²": 1.46, "area_per_molecule_Å²": 68.7, "molecules_in_the_cell": 1, "k_points": "2×3", "energy_of_the_equation_per_molecule_eV": {"rev-vdW-DF2": -2.99, "r²SCAN+rVV10": -3.64, "optB88-vdW": -3.58, "BEEF-vdW": -2.7}, "energy_per_area_in_rev-vdW-DF2_eV_per_nm²": -4.3, "change_of_work_function_eV": {"rev-vdW-DF2": -1.95, "r²SCAN+rVV10": -2.01, "optB88-vdW": -1.95, "BEEF-vdW": -1.95}, "tilt_of_each_tail_degrees": [73], "thickness_Å": 5.6, "gauche_bonds_within_the_cell's_tails": 0, "each_molecule's_bonds_to_the_face_Å": ["O–Ga 2.08, O–Ga 2.13, O–Ga 2.23"], "packings_relaxed_with_the_potential": 240, "DFT's_other_packings_above_it_eV_per_molecule": [0.05], "notes_on_the_results": {"doubts": ["One of the face's Ga has moved by 1.3 Å under the layer, and the values include that change of the face."]}}], "between_the_densities": {"molecules_per_nm²_with_the_lowest_energy_per_molecule": {"rev-vdW-DF2": 1.46, "r²SCAN+rVV10": 1.46, "optB88-vdW": 1.46, "BEEF-vdW": 1.46}, "one_density_is_within_0.05_eV_of_the_lowest_in_every_method": true, "energy_of_each_added_molecule_eV": {"from 1.46 to 2.91 per nm²": {"rev-vdW-DF2": -2.5, "r²SCAN+rVV10": -3.0, "optB88-vdW": -3.1, "BEEF-vdW": -2.4}}, "note": "An added molecule's energy is a small difference between two layers, which magnifies their errors several times."}, "structure_of_one_layer": {"molecules_per_nm²": 2.91, "cell_Å": [[2.884, 11.854, 0.0], [-5.797, 0.0, 0.0], [0.0, 0.0, 42.0]], "atoms_Å": ["Ga -2.88 7.38 1.37 held", "Ga -0.05 4.48 1.37 held", "Ga 1.46 10.06 1.40 held", "Ga -4.38 1.80 1.40 held", "O -1.26 7.88 1.00 held", "O -1.66 3.98 1.00 held", "O 1.37 8.22 1.04 held", "O -4.30 3.64 1.04 held", "O -4.34 0.07 1.01 held", "O 1.42 11.79 1.01 held", "Ga -1.46 0.98 2.49 held", "Ga -1.47 10.88 2.49 held", "Ga -2.79 4.06 2.47 held", "Ga -0.13 7.80 2.47 held", "O 0.07 2.01 2.72 held", "O -2.99 9.85 2.72 held", "O -2.98 2.07 2.68 held", "O 0.05 9.79 2.68 held", "O 0.10 5.85 2.57 held", "O -3.03 6.01 2.57 held", "Ga -2.93 6.93 4.23", "Ga 0.03 4.93 4.21", "Ga 1.55 9.95 4.27", "Ga -4.46 1.89 4.22", "O -1.30 7.76 4.11", "O -1.60 4.08 4.09", "O 1.30 7.96 4.17", "O -4.20 3.90 4.14", "O -1.43 11.82 4.17", "O -1.49 0.03 4.13", "Ga -1.47 1.05 5.68", "Ga -1.43 10.81 5.76", "Ga -2.75 4.05 5.62", "Ga -0.17 7.83 5.68", "O 0.09 2.04 5.70", "O -3.04 2.10 5.67", "O 0.13 9.77 5.68", "O 0.04 5.90 5.78", "O -2.98 5.93 5.79", "Ga -2.94 6.91 7.40", "Ga -0.08 4.93 7.36", "Ga 1.60 9.97 7.30", "Ga -4.43 1.91 7.12", "O -1.38 7.91 7.20", "O -1.60 3.85 7.23", "O -1.43 11.90 7.27", "Ga -2.86 3.78 8.67", "Ga -2.81 0.05 8.54", "Ga -1.48 5.97 10.06", "Ga -0.18 8.12 8.74", "O -4.35 3.84 7.35", "O -0.11 6.05 8.80", "O -2.97 5.74 8.86", "O 1.35 8.01 7.38", "O -3.02 9.89 5.77", "O -1.47 0.07 7.21", "O -3.40 1.91 8.79", "O -1.99 4.11 10.40", "O 0.10 9.99 8.57", "O -1.67 7.91 10.08", "O 0.99 7.84 10.47", "C 0.78 7.03 11.42", "O -0.21 6.21 11.55", "C 1.80 6.97 12.54", "C 1.18 7.07 13.94", "C 0.67 8.46 14.23", "F -0.23 8.87 13.27", "F 1.71 9.38 14.22", "C -0.03 8.58 15.62", "F -1.21 7.88 15.55", "F 0.78 7.97 16.55", "C -0.34 10.02 16.13", "F 0.82 10.63 16.48", "F -0.91 10.73 15.11", "C -1.31 10.06 17.36", "F -2.58 9.87 16.91", "F -0.99 9.04 18.21", "C -1.24 11.40 18.17", "F -0.15 11.34 18.99", "F -1.09 12.44 17.30", "C -2.52 11.68 19.04", "F -3.48 12.17 18.20", "F -2.95 10.50 19.59", "C -2.31 12.70 20.20", "F -1.48 12.17 21.14", "F -1.72 13.83 19.68", "C -3.62 13.13 20.94", "F -4.50 13.71 20.10", "F -3.29 14.03 21.90", "F -4.20 12.06 21.52", "H 2.57 7.73 12.38", "H 2.29 5.98 12.47", "H 1.93 6.82 14.70", "H 0.35 6.36 14.03", "O -3.05 10.23 8.98", "C -3.30 11.10 9.88", "O -4.32 11.88 9.97", "C -2.25 11.28 10.96", "C -2.84 11.57 12.35", "C -2.75 13.03 12.76", "F -3.27 13.87 11.78", "F -1.44 13.42 12.93", "C -3.53 13.31 14.08", "F -4.86 13.22 13.79", "F -3.22 12.32 14.97", "C -3.24 14.68 14.78", "F -2.07 14.58 15.47", "F -3.12 15.66 13.84", "C -4.39 15.08 15.77", "F -5.39 15.67 15.05", "F -4.87 13.96 16.37", "C -3.95 16.07 16.90", "F -3.17 15.40 17.79", "F -3.21 17.07 16.33", "C -5.16 16.71 17.68", "F -5.75 17.64 16.87", "F -6.07 15.73 17.95", "C -4.77 17.40 19.02", "F -4.37 16.45 19.92", "F -3.73 18.26 18.78", "C -5.92 18.21 19.71", "F -6.32 19.25 18.95", "F -5.46 18.67 20.89", "F -6.98 17.40 19.94", "H -1.61 12.13 10.64", "H -1.61 10.38 10.98", "H -2.31 11.00 13.12", "H -3.90 11.27 12.39", "H -1.46 3.45 10.89", "H -2.51 8.35 9.83"]}, "run_times": ["rev-vdW-DF2 relaxation of a molecule in VASP, with the learned potential PET-MAD-S choosing the steps, 2 runs (35 atoms): 858 to 1,319 s each on 32 vCPUs (AMD EPYC).", "single points of a molecule in VASP, in rev-vdW-DF2, optB88-vdW, BEEF-vdW (35 atoms): 770 s on 32 vCPUs (Intel Xeon).", "single points of a molecule in VASP, in r²SCAN+rVV10 (35 atoms): 726 s on 32 vCPUs (AMD EPYC).", "search over packings with the learned potential PET-MAD-S and D3, 18 runs (82 to 130 atoms): 632 to 1,662 s each on 32 vCPUs (AMD EPYC, Intel Xeon).", "rev-vdW-DF2 relaxation in VASP, with the learned potential PET-MAD-S choosing the steps, 9 runs (60 to 130 atoms): 400 to 2,994 s each on 32 vCPUs (AMD EPYC, Intel Xeon).", "single points in VASP, in rev-vdW-DF2, optB88-vdW, BEEF-vdW, 3 runs (60 to 130 atoms): 980 to 1,759 s each on 32 vCPUs (AMD EPYC, Intel Xeon).", "single points in VASP, in r²SCAN+rVV10, 3 runs (60 to 130 atoms): 1,988 to 6,151 s each on 32 vCPUs (AMD EPYC, Intel Xeon).", "single points in VASP, in rev-vdW-DF2, with spin, 2 runs (95 to 130 atoms): 994 to 1,656 s each on 32 vCPUs (AMD EPYC).", "search over packings with the learned potential PET-MAD-S and D3, 18 runs (71 to 95 atoms): 241 to 725 s each on 16 vCPUs (AMD EPYC, Intel Xeon)."]}